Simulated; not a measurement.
{"material": "F-43m YNiSb(110) on P4₂/mnm GeO₂(110)", "family": "junctions of semiconductors and insulators", "design": {"substrate": "GeO2", "film": "YNiSb", "fit": 1}, "method": "One abrupt interface between two stoichiometric slabs in vacuum, at 0 K, with the film strained to the substrate. Indices are on the axes of each space group's standard setting. Each crystal was relaxed beforehand in r²SCAN+rVV10 in VASP. The learned potential PET-MAD ranked its faces and endings, and with D3 chose the arrangement, and but for magnetic metals and some other magnets set the film's thinning and inner displacements and each slab's far face, which DFT holds as they are. r²SCAN+rVV10 in our DFT code (PAW, 480 eV, dipole correction) relaxed up to 6 Å on each side of the interface, and the same atoms of each slab alone, for up to three pairs of endings. The values are those of the pair with the highest work of separation less the cost of its two cuts, which is the potential's less what the bare slabs gain in DFT. Band edges are those of the unstrained bulk crystals in HSE06, plus any spin–orbit shift from r²SCAN in VASP, lined up by the atoms' potentials in each slab's middle, and followed to the interface along any field there.", "check_against_measurements": {"summary": "The valence offsets were compared with published measurements on 103 pairs, whatever face was measured, and the conduction offsets on 40, many of them derived from measured gaps. They were 0.91 and 0.93 eV off (root mean square). Half of the valence offsets were within 0.38 eV, but 19 missed by over 1 eV, and the worst by 3.9 eV. Sorted afterwards, those with a face that is said to be made neutral by a partly filled plane, or with a warning of a field, did no better than predicting no change, and those with a gap of over 6 eV were about 1.2 eV off. The work and the dipole are unchecked. About a fifth of the library was added after this comparison: most of its magnets, ordered alloys and semimetals, every crystal of over 24 atoms, and those with Pr, Nd or a noble gas.", "properties": {"valence offset": {"bar": "missed, with a mean error in a change of 0.92 eV, against a bar of 0.35 and 1.76 for predicting no change", "least_change_taken_as_resolved": "0.95 eV"}, "conduction offset": {"bar": "missed, with a mean error in a change of 0.70 eV, against a bar of 0.35 and 1.42 for predicting no change", "least_change_taken_as_resolved": "0.95 eV"}}}, "known_limit": "Our DFT code often warns that a k-mesh, which is shifted off Γ, lacks the crystal's symmetry. For 107 bulk crystals with that warning, the HSE06 gaps were within 0.1 eV of VASP's. Its effect on the slabs is untested.", "warnings": ["Nothing tests how far the two crystals would react in time, or whether this interface could be grown. Other faces, endings or oxygen contents can give very different values."], "caution": "Some of these results are doubtful; see the notes after them.", "substrate": {"formula": "GeO2", "space_group": "P4_2/mnm", "lattice_lengths_A": [4.4, 4.4, 2.875], "face": "(110)", "cells_in_the_ending": 1, "outer_planes_before_relaxing": "O, Ge₂O₂ at 1.2 Å, O at 2.4 Å", "on_the_relaxed_bare_face": "each element's outermost atom lies at a depth of 0.0 Å for O and 1.1 Å for Ge", "hse06_gap_eV": 3.75, "r2scan_rvv10_gap_without_spin_orbit_coupling_eV": 2.51, "spin_orbit_coupling_included": true, "bare_ionisation_energy_eV": 9.32, "bare_electron_affinity_eV": 5.57}, "film": {"formula": "YNiSb", "space_group": "F-43m", "lattice_lengths_A": [6.312, 6.312, 6.312], "face": "(110)", "cells_in_the_ending": 1, "outer_planes_before_relaxing": "YNiSb, YNiSb at 2.2 Å", "on_the_relaxed_bare_face": "each element's outermost atom lies at a depth of 0.0 Å for Sb, 0.1 Å for Y and 0.3 Å for Ni", "note": "The lattice lengths are the unstrained crystal's, and the bare levels the strained film's.", "hse06_gap_eV": 0.4, "r2scan_rvv10_gap_without_spin_orbit_coupling_eV": 0.4, "spin_orbit_coupling_included": true, "bare_ionisation_energy_eV": 3.75, "bare_electron_affinity_eV": 3.35}, "fit": "2 cells of YNiSb(110) on 3 of GeO₂(110), with [001] along [1-10], in 53.7 Å² and 168 atoms; the film is strained by −1.4% and −3.4% in the plane and +1.9% along its normal", "values": {"valence_offset_eV": 3.55, "conduction_offset_eV": 0.2, "work_of_separation_J_per_m2": 1.8, "shortest_distance_across_A": 2.16, "interface_dipole_eV": -2.02, "alignment": "staggered (type II), with the lower conduction edge in GeO₂ and the higher valence edge in YNiSb"}, "standard_errors": {"valence_offset_eV": 0.2, "conduction_offset_eV": 0.2, "interface_dipole_eV": 0.2}, "definitions": {"valence_offset_eV": "The film's valence edge less the substrate's.", "conduction_offset_eV": "The film's conduction edge less the substrate's.", "work_of_separation_J_per_m2": "The energy to part the interface into two relaxed slabs, with the film still strained.", "shortest_distance_across_A": "The shortest distance between an atom of the substrate and one of the film.", "interface_dipole_eV": "How far joining raises the film's levels against the substrate's, from where a common vacuum level puts them.", "standard_errors": "Rough allowances for tied endings, a field in a slab, charge in r²SCAN's bands or a semimetal's gap on the k-mesh. They aren't statistical, and leave out the method's own error."}, "search": ["the learned potential PET-MAD, with D3's dispersion, relaxed 32 placings, and has a work of separation of 1.76 J/m² for this one", "GeO₂ ends, before relaxing and in one cell of its face, in O, Ge₂O₂ at 1.2 Å, O at 2.4 Å", "YNiSb ends, before relaxing and in one cell of its face, in YNiSb, YNiSb at 2.2 Å"], "other_endings": [], "bonding": "shortest distance across 2.16 Å (Y–O, the film's atom first); contacts within 1.17 times their covalent radii and 0.7 Å of both atoms' shortest: Y–O 5.6 per nm² at 2.16–2.30 Å, Sb–Ge 1.9 per nm² at 2.77 Å", "structure": {"cell_A": [[0.0, 6.222, 0.0], [-8.626, 0.0, 0.0], [0.0, 0.0, 53.76]], "symbols": "O Ge Ge O O O O Ge Ge O O O O Ge Ge O O O O Ge Ge O O O O Ge Ge O O O O Ge Ge O O O O Ge Ge O O O O Ge Ge O O O O Ge Ge O O O O Ge Ge O O O O Ge Ge O O O O Ge Ge O O O O Ge Ge O O O O Ge Ge O O O O Ge Ge O O O O Ge Ge O O O O Ge Ge O O O O Ge Ge O O O Y Ni Sb Y Ni Sb Y Ni Sb Y Ni Sb Y Ni Sb Y Ni Sb Y Ni Sb Y Ni Sb Y Ni Sb Y Ni Sb Y Ni Sb Y Ni Sb Y Ni Sb Y Ni Sb Y Ni Sb Y Ni Sb Y Ni Sb Y Ni Sb Y Ni Sb Y Ni Sb", "substrate_atoms": 108, "positions_from_the_learned_potential_A": [[-5.75, 0.0, 6.53], [-5.75, 3.11, 7.92], [-4.32, 6.22, 7.61], [-4.31, 1.96, 7.63], [-4.31, 4.26, 7.62], [-5.75, 6.22, 8.97], [-5.75, 3.11, 9.71], [-5.75, 6.22, 10.84], [-4.31, 3.11, 10.95], [-4.31, 5.0, 10.9], [-4.31, 1.22, 10.9], [-5.75, 3.11, 12.11], [-5.75, 0.0, 12.8], [-5.75, 3.11, 14.01], [-4.31, 0.0, 14.01], [-4.31, 1.9, 14.01], [-4.31, 4.32, 14.01], [-5.75, 0.0, 15.22], [-5.75, 3.11, 15.91], [-5.75, 0.0, 17.12], [-4.31, 3.11, 17.12], [-4.31, 5.01, 17.12], [-4.31, 1.21, 17.12], [-5.75, 3.11, 18.33], [-5.75, 0.0, 19.02], [-5.75, 3.11, 20.23], [-4.35, 0.0, 20.23], [-4.31, 1.9, 20.26], [-4.31, 4.32, 20.26], [-5.75, 6.22, 21.53], [-5.75, 3.13, 22.16], [-5.75, 0.01, 23.62], [-4.28, 3.12, 23.38], [-4.23, 5.04, 23.51], [-4.23, 1.21, 23.47], [-5.75, 3.13, 24.53], [-2.88, 0.0, 6.53], [-2.88, 3.11, 7.92], [-1.44, 6.22, 7.61], [-1.44, 1.96, 7.63], [-1.44, 4.26, 7.62], [-2.87, 6.22, 8.97], [-2.88, 3.11, 9.71], [-2.88, 6.22, 10.84], [-1.44, 3.11, 10.95], [-1.44, 5.0, 10.9], [-1.44, 1.22, 10.9], [-2.88, 3.11, 12.11], [-2.88, 0.0, 12.8], [-2.88, 3.11, 14.01], [-1.44, 0.0, 14.01], [-1.44, 1.9, 14.01], [-1.44, 4.32, 14.01], [-2.88, 0.0, 15.22], [-2.88, 3.11, 15.91], [-2.88, 0.0, 17.12], [-1.44, 3.11, 17.12], [-1.44, 5.01, 17.12], [-1.44, 1.21, 17.12], [-2.88, 3.11, 18.33], [-2.88, 0.0, 19.02], [-2.88, 3.11, 20.19], [-1.44, 6.22, 20.13], [-1.44, 1.9, 20.26], [-1.44, 4.32, 20.25], [-2.86, 6.22, 21.4], [-2.87, 3.12, 22.15], [-2.87, 0.01, 23.17], [-1.44, 3.1, 23.35], [-1.43, 5.06, 23.46], [-1.44, 1.17, 23.44], [-2.82, 3.12, 24.63], [-0.0, 0.0, 6.53], [-0.0, 3.11, 7.92], [-7.19, 6.22, 7.61], [-7.19, 1.96, 7.63], [-7.19, 4.26, 7.62], [-8.63, 6.22, 8.97], [-0.0, 3.11, 9.71], [-0.0, 6.22, 10.84], [-7.19, 3.11, 10.95], [-7.19, 5.0, 10.9], [-7.19, 1.22, 10.9], [0.0, 3.11, 12.11], [0.0, 0.0, 12.8], [0.0, 3.11, 14.01], [-7.19, 0.0, 14.01], [-7.19, 1.9, 14.01], [-7.19, 4.32, 14.01], [0.0, 0.0, 15.22], [0.0, 3.11, 15.91], [0.0, 0.0, 17.12], [-7.19, 3.11, 17.12], [-7.19, 5.01, 17.12], [-7.19, 1.21, 17.12], [0.0, 3.11, 18.33], [0.0, 0.0, 19.02], [-8.63, 3.11, 20.19], [-7.15, 6.22, 20.23], [-7.19, 1.9, 20.27], [-7.19, 4.32, 20.26], [-0.02, 6.22, 21.4], [-0.01, 3.12, 22.15], [-0.0, 0.01, 23.17], [-7.22, 3.12, 23.38], [-7.27, 5.04, 23.5], [-7.27, 1.21, 23.47], [-0.05, 3.12, 24.63], [-7.91, 0.17, 47.18], [-5.75, 4.71, 46.96], [-7.91, 3.28, 47.23], [-5.75, 3.23, 44.87], [-7.91, 1.63, 44.88], [-5.75, 0.12, 44.89], [-7.9, 0.12, 42.61], [-5.75, 4.76, 42.61], [-7.9, 3.21, 42.61], [-5.75, 3.24, 40.33], [-7.91, 1.65, 40.33], [-5.75, 0.1, 40.33], [-7.9, 0.12, 38.06], [-5.75, 4.76, 38.06], [-7.9, 3.21, 38.06], [-5.75, 3.24, 35.78], [-7.91, 1.65, 35.78], [-5.75, 0.1, 35.78], [-7.9, 0.12, 33.51], [-5.75, 4.76, 33.51], [-7.9, 3.21, 33.51], [-5.75, 3.23, 31.23], [-7.91, 1.65, 31.26], [-5.75, 0.11, 31.27], [-7.88, 0.13, 28.99], [-5.75, 4.74, 29.1], [-7.94, 3.24, 28.94], [-5.75, 3.32, 26.7], [-7.91, 1.59, 26.93], [-5.75, 0.25, 26.49], [-3.6, 0.17, 47.18], [-1.44, 4.71, 46.96], [-3.59, 3.28, 47.23], [-1.44, 3.23, 44.87], [-3.59, 1.63, 44.88], [-1.44, 0.12, 44.89], [-3.59, 0.12, 42.61], [-1.44, 4.76, 42.61], [-3.59, 3.21, 42.61], [-1.44, 3.24, 40.33], [-3.59, 1.65, 40.33], [-1.44, 0.1, 40.33], [-3.59, 0.12, 38.06], [-1.44, 4.76, 38.06], [-3.59, 3.21, 38.06], [-1.44, 3.24, 35.78], [-3.59, 1.65, 35.78], [-1.44, 0.1, 35.78], [-3.59, 0.12, 33.51], [-1.44, 4.76, 33.51], [-3.59, 3.21, 33.51], [-1.44, 3.23, 31.23], [-3.59, 1.65, 31.26], [-1.44, 0.09, 31.25], [-3.62, 0.13, 28.99], [-1.44, 4.78, 28.99], [-3.56, 3.24, 28.94], [-1.44, 3.36, 26.44], [-3.59, 1.6, 26.94], [-1.44, 0.19, 26.79]], "relaxed_positions_A": [[-5.75, 0.0, 6.53], [-5.75, 3.11, 7.92], [-4.32, 6.22, 7.61], [-4.31, 1.96, 7.63], [-4.31, 4.26, 7.62], [-5.75, 6.22, 8.97], [-5.75, 3.11, 9.71], [-5.75, 6.22, 10.84], [-4.31, 3.11, 10.95], [-4.31, 5.0, 10.9], [-4.31, 1.22, 10.9], [-5.75, 3.11, 12.11], [-5.75, 0.0, 12.8], [-5.75, 3.11, 14.01], [-4.31, 0.0, 14.01], [-4.31, 1.9, 14.01], [-4.31, 4.32, 14.01], [-5.75, 0.0, 15.22], [-5.75, 3.11, 15.91], [-5.75, 0.0, 17.12], [-4.31, 3.11, 17.12], [-4.31, 5.01, 17.12], [-4.31, 1.21, 17.12], [-5.75, 3.11, 18.33], [-5.75, 0.0, 19.02], [-5.75, 3.11, 20.27], [-4.36, -0.0, 20.26], [-4.31, 1.9, 20.24], [-4.31, 4.32, 20.25], [-5.75, 6.22, 21.47], [-5.75, 3.11, 22.18], [-5.75, -0.02, 23.89], [-4.29, 3.11, 23.42], [-4.25, 5.02, 23.5], [-4.26, 1.2, 23.51], [-5.75, 3.15, 24.57], [-2.88, 0.0, 6.53], [-2.88, 3.11, 7.92], [-1.44, 6.22, 7.61], [-1.44, 1.96, 7.63], [-1.44, 4.26, 7.62], [-2.87, 6.22, 8.97], [-2.88, 3.11, 9.71], [-2.88, 6.22, 10.84], [-1.44, 3.11, 10.95], [-1.44, 5.0, 10.9], [-1.44, 1.22, 10.9], [-2.88, 3.11, 12.11], [-2.88, 0.0, 12.8], [-2.88, 3.11, 14.01], [-1.44, 0.0, 14.01], [-1.44, 1.9, 14.01], [-1.44, 4.32, 14.01], [-2.88, 0.0, 15.22], [-2.88, 3.11, 15.91], [-2.88, 0.0, 17.12], [-1.44, 3.11, 17.12], [-1.44, 5.01, 17.12], [-1.44, 1.21, 17.12], [-2.88, 3.11, 18.33], [-2.88, 0.0, 19.02], [-2.88, 3.11, 20.23], [-1.44, 6.22, 20.16], [-1.44, 1.9, 20.25], [-1.44, 4.32, 20.25], [-2.87, 6.23, 21.41], [-2.87, 3.1, 22.16], [-2.88, -0.0, 23.21], [-1.44, 3.1, 23.36], [-1.44, 5.03, 23.4], [-1.44, 1.17, 23.42], [-2.82, 3.12, 24.64], [-0.0, 0.0, 6.53], [-0.0, 3.11, 7.92], [-7.19, 6.22, 7.61], [-7.19, 1.96, 7.63], [-7.19, 4.26, 7.62], [-8.63, 6.22, 8.97], [-0.0, 3.11, 9.71], [-0.0, 6.22, 10.84], [-7.19, 3.11, 10.95], [-7.19, 5.0, 10.9], [-7.19, 1.22, 10.9], [0.0, 3.11, 12.11], [0.0, 0.0, 12.8], [0.0, 3.11, 14.01], [-7.19, 0.0, 14.01], [-7.19, 1.9, 14.01], [-7.19, 4.32, 14.01], [0.0, 0.0, 15.22], [0.0, 3.11, 15.91], [0.0, 0.0, 17.12], [-7.19, 3.11, 17.12], [-7.19, 5.01, 17.12], [-7.19, 1.21, 17.12], [0.0, 3.11, 18.33], [0.0, 0.0, 19.02], [-8.62, 3.11, 20.23], [-7.14, 6.22, 20.26], [-7.19, 1.9, 20.25], [-7.19, 4.32, 20.25], [-0.0, 6.22, 21.41], [0.0, 3.1, 22.15], [0.01, -0.0, 23.21], [-7.21, 3.11, 23.42], [-7.25, 5.02, 23.5], [-7.25, 1.19, 23.51], [-0.05, 3.12, 24.64], [-7.91, 0.21, 47.18], [-5.75, 4.75, 46.96], [-7.91, 3.31, 47.23], [-5.75, 3.27, 44.87], [-7.91, 1.66, 44.87], [-5.75, 0.15, 44.89], [-7.91, 0.16, 42.61], [-5.75, 4.79, 42.6], [-7.91, 3.24, 42.6], [-5.75, 3.27, 40.33], [-7.91, 1.68, 40.33], [-5.75, 0.13, 40.33], [-7.91, 0.16, 38.06], [-5.75, 4.79, 38.06], [-7.91, 3.24, 38.06], [-5.75, 3.27, 35.78], [-7.91, 1.68, 35.78], [-5.75, 0.13, 35.78], [-7.91, 0.16, 33.51], [-5.75, 4.79, 33.51], [-7.91, 3.24, 33.51], [-5.75, 3.28, 31.21], [-7.91, 1.68, 31.25], [-5.75, 0.15, 31.24], [-7.92, 0.14, 28.98], [-5.75, 4.77, 28.99], [-7.95, 3.25, 28.94], [-5.75, 3.25, 26.73], [-7.9, 1.59, 26.93], [-5.75, 0.22, 26.65], [-3.6, 0.21, 47.18], [-1.44, 4.75, 46.96], [-3.59, 3.31, 47.23], [-1.44, 3.27, 44.87], [-3.59, 1.66, 44.87], [-1.44, 0.15, 44.89], [-3.59, 0.16, 42.61], [-1.44, 4.79, 42.6], [-3.59, 3.24, 42.6], [-1.44, 3.27, 40.33], [-3.59, 1.68, 40.33], [-1.44, 0.13, 40.33], [-3.59, 0.16, 38.06], [-1.44, 4.79, 38.06], [-3.59, 3.24, 38.06], [-1.44, 3.27, 35.78], [-3.59, 1.68, 35.78], [-1.44, 0.13, 35.78], [-3.59, 0.16, 33.51], [-1.44, 4.79, 33.51], [-3.59, 3.24, 33.51], [-1.44, 3.27, 31.23], [-3.59, 1.68, 31.25], [-1.44, 0.13, 31.25], [-3.58, 0.14, 28.98], [-1.44, 4.75, 28.93], [-3.55, 3.25, 28.94], [-1.44, 3.31, 26.46], [-3.6, 1.59, 26.93], [-1.44, 0.17, 26.69]], "largest_force_eV_per_A": 0.072}, "notes_on_the_results": {"warnings": ["In r²SCAN's narrower gaps the two crystals' bands overlap, so charge that passes between them may make the offsets too small."]}, "run_times": ["structure search with the learned potential PET-MAD and D3 (168 atoms): 502 s on 16 vCPUs (AMD EPYC).", "r²SCAN+rVV10 potentials and edges of a bulk crystal in our DFT code, 2 runs (3 to 6 atoms): 4 to 7 s each on 16 vCPUs (AMD EPYC, Intel Xeon).", "HSE06 band edges of a bulk crystal in our DFT code, 2 runs (3 to 6 atoms): 5 to 7 s each on 16 vCPUs (AMD EPYC).", "r²SCAN+rVV10 relaxation of a slab in our DFT code, 3 runs (60 to 168 atoms): 167 to 1,697 s each on 16 vCPUs (Intel Xeon).", "r²SCAN+rVV10 single point of a slab in our DFT code, 3 runs (60 to 168 atoms): 113 to 999 s each on 16 vCPUs (Intel Xeon)."]}